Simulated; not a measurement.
{"formula": "Cs2NaAsS4", "space_group": "C2/m", "property": "band gap", "method": {"name": "HSE06, without phonons or spin–orbit coupling, but for the values that name the coupling", "program": "dft", "known_error": "In our tests on 150 semiconductors to which it gave 1 to 4 eV, HSE06 missed the measured gap by 0.3 eV on average, and was up to about 1 eV too narrow in ionic ones."}, "values": {"band_gap_eV": 3.1, "gap_type": "direct", "valence_top_at": "Γ", "conduction_bottom_at": "Γ", "least_direct_gap_eV": 3.1, "band_gap_with_spin_orbit_eV": 3.1}, "structure": {"cell": {"a": 12.715, "b": 7.121, "c": 11.745, "beta": 111.26}, "sites": [["Cs", "4i", 0.0278, 1, 0.3139], ["Cs", "4i", 0.3234, 1, 0.9054], ["Na", "4i", 0.3451, 1, 0.5678], ["As", "4i", 0.3121, 1, 0.2631], ["S", "4i", 0.165, 1, 0.0974], ["S", "4i", 0.4659, 1, 0.2222], ["S", "8j", 0.1884, 0.2531, 0.6269]], "relaxed_in": "r²SCAN+rVV10", "starting_structure": "a guess, made by putting other elements into another crystal's structure, and relaxing or resizing it with learned potentials"}, "ground_state": {"method": "r²SCAN+rVV10", "program": "dft", "energy_above_hull_meV_per_atom": 10, "band_gap_eV": 2.32, "magnetic_order": "none"}, "notes_on_the_results": {"notes": ["Spin–orbit coupling doesn't change the gap in r²SCAN on this structure, and so is taken not to change HSE06's.", "The remaining notes are on the crystal's structure and ground state.", "The crystal's relaxation began in space group P-1 with 16 atoms in the primitive cell, and ended within 0.03 Å of the higher symmetry of space group C2/m."]}, "run_times": {"this_property": ["HSE06 single point with band energies (16 atoms, 24 k-points, bands at 4 k-points): 28 s on 32 vCPUs (Intel Xeon).", "r²SCAN single point (16 atoms, 24 k-points): 25 s on 4 vCPUs (Intel Xeon).", "r²SCAN single point (16 atoms, 90 k-points): 10 s on 16 vCPUs (AMD EPYC).", "r²SCAN single point with band energies (16 atoms, 24 k-points, bands at 88 k-points): 11 s on 16 vCPUs (AMD EPYC).", "r²SCAN single point with band energies (16 atoms, 24 k-points, bands at 7 k-points): 26 s on 4 vCPUs (Intel Xeon).", "r²SCAN+SOC single point with band energies (16 atoms, 24 k-points, with a search for the band edges over many further k-points): 23 s on 16 vCPUs (AMD EPYC).", "Together these used 30 vCPU-minutes.", "Of these, the runs added for a study of the band edges with spin–orbit coupling (methods run: r²SCAN, r²SCAN+SOC) used 15 vCPU-minutes.", "A calculation may also rest on runs that weren't added for it."]}}